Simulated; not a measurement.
{"material": "One layer of ZrS₂ on one polar layer of α-In₂Se₃-type Al₂Se₃, in both of its polarities", "series": ["One layer of a semiconductor on one of α-In₂Se₃-type Al₂Se₃: the semiconductor, and with it the polar layer's strain changes", "One layer of ZrS₂ on one polar layer: the polar layer, and with it that layer's strain changes"], "method": "Plane-wave PAW DFT in VASP, with static nuclei and a dipole correction, for a free-standing stack. It's relaxed in r²SCAN+rVV10 at 380 eV and 12×12 k-points, and again in each of rev-vdW-DF2 and optB86b-vdW, on that method's own lattice. The cell has 1×1 of the semiconductor, on its own lattice, over 1×1 of the polar layer, which is strained to fit it. Their lattices are 0° apart. HSE06-D3(BJ) gives single points on the r²SCAN+rVV10 structures, at 350 eV and 9×9 k-points. Levels are generalised Kohn–Sham ones, on the mesh and the lines of symmetry, or for HSE06 on its mesh and at the main method's edges and valleys. Spin–orbit coupling is left out unless it's named, and starts with spin were tried in r²SCAN+rVV10. Each layer's type of structure is assumed, and it may never have been made in that form. In each polarity, every registry in which the layers share a threefold axis was roughly relaxed in rev-vdW-DF2, with the semiconductor as it is and turned by 60°, and all methods take the lowest. No lower symmetry was tried. Where the gap is small in r²SCAN+rVV10, rev-vdW-DF2, optB86b-vdW and rev-vdW-DF2 with spin–orbit coupling, the levels, the step and any moved electrons are from a single point with a smearing of 0.01 eV, in place of 0.05. Where a gap is closed, or so small that the smearing lets charge cross it, those k-points are too few. So unless a doubt says otherwise, the levels there, and any step and moved electrons, are from single points with 30×30 k-points and a smearing of 0.01 eV. Without spin–orbit coupling, so are the other polarity's step and levels, and the energy between the polarities, which then sets the binding energy of the one with the smaller gap. The structures keep the usual settings. The FFT grids are set by hand, so that compared runs share them, and VASP warns wherever one is under its accurate size.", "definitions": "The binding energy is against the layers alone on the same lattice, per area of one interface, and a spacing is between the facing planes of atoms. The potential's step is the electrostatic potential in the vacuum above less that below, and so is positive where the dipole points up. An electron's vacuum level is that much higher below than above. The polarisation is the dipole per area, which is ε₀ times the step. The moved electrons are those that cross the middle of a gap as the layers are put together. A layer's edge is its highest filled or lowest empty state that lies mostly on its atoms, and is null if under 70% of that state does, if it may be a nearly free state, if the filled and empty bands cross, or if none was among the calculated bands. An offset between the layers' edges is also null if it's under 0.2 eV and the bands overlap by over 0.05 eV.", "known_errors": ["These junctions weren't checked against measurements. The polar layer's strain moves its band edges, and a real junction would have a moiré in its place.", "These methods' gaps, HSE06's included, are usually under a free layer's quasiparticle gap, so they can close the gap, and move charge across it, where a real junction wouldn't."], "doubts": ["Some of these results are doubtful; see the notes after them."], "layers_from_the_bottom": [{"layer": "α-In₂Se₃-type Al₂Se₃", "structure": "of α-In₂Se₃'s type", "r²SCAN+rVV10": {"own_lattice_constant_A": 3.748, "strain_percent": -1.9, "size_of_its_own_step_V": 2.004}}, {"layer": "ZrS₂", "structure": "octahedral (T)", "r²SCAN+rVV10": {"own_lattice_constant_A": 3.677, "strain_percent": 0.0, "size_of_its_own_step_V": 0.0}}], "polarities": {"its dipole towards the semiconductor, which lies on its fourfold side": {"binding_energy_meV_per_A2": {"r²SCAN+rVV10": 16.98}, "spacing_A": {"r²SCAN+rVV10": 3.15, "rev-vdW-DF2": 3.03, "optB86b-vdW": 3.04}, "potential's_step_V": {"r²SCAN+rVV10": 1.399, "rev-vdW-DF2": 0.897, "optB86b-vdW": 0.883}, "electrons_moved_up_to_the_semiconductor_1e12_per_cm2": {"r²SCAN+rVV10": [14.67]}, "gap_eV": {"r²SCAN+rVV10": -0.038, "rev-vdW-DF2": -0.064, "rev-vdW-DF2 with spin–orbit coupling": -0.132, "optB86b-vdW": -0.065}, "valence_and_conduction_edges_against_the_vacuum_above_eV": {"r²SCAN+rVV10": [-5.268, -5.306], "rev-vdW-DF2": [-5.458, -5.522], "rev-vdW-DF2 with spin–orbit coupling": [-5.391, -5.523], "optB86b-vdW": [-5.422, -5.487]}, "their_places": {"r²SCAN+rVV10": ["0.20 of the way from Γ to M, with 100% and 0% on the layers from the bottom", "M, with 1% and 99% on the layers from the bottom"], "rev-vdW-DF2 with spin–orbit coupling": ["Γ, with 100% and 0% on the layers from the bottom", "M, with 1% and 99% on the layers from the bottom"]}, "alignment": {"r²SCAN+rVV10": "broken, or nearly so, with the valence edge on the polar layer and the conduction edge on the semiconductor", "rev-vdW-DF2": "broken, or nearly so, with the valence edge on the polar layer and the conduction edge on the semiconductor", "rev-vdW-DF2 with spin–orbit coupling": "broken, or nearly so, with the valence edge on the polar layer and the conduction edge on the semiconductor", "optB86b-vdW": "broken, or nearly so, with the valence edge on the polar layer and the conduction edge on the semiconductor"}, "semiconductor's_valence_and_conduction_edges_over_the_polar_layer's_eV": {"r²SCAN+rVV10": [-1.56, -1.95], "rev-vdW-DF2": [-1.164, -1.596], "rev-vdW-DF2 with spin–orbit coupling": [-1.188, -1.571], "optB86b-vdW": [-1.162, -1.597]}, "semiconductor's_edges_against_the_vacuum_below_the_polar_layer_eV": {"r²SCAN+rVV10": [-8.228, -6.706], "rev-vdW-DF2": [-7.519, -6.419], "rev-vdW-DF2 with spin–orbit coupling": [-7.436, -6.38], "optB86b-vdW": [-7.467, -6.37]}}, "its dipole away from the semiconductor, which lies on its sixfold side": {"binding_energy_meV_per_A2": {"r²SCAN+rVV10": 16.81}, "spacing_A": {"r²SCAN+rVV10": 3.15, "rev-vdW-DF2": 3.03, "optB86b-vdW": 3.04}, "potential's_step_V": {"r²SCAN+rVV10": -2.06, "rev-vdW-DF2": -1.884, "optB86b-vdW": -1.899, "HSE06-D3(BJ)": -2.044}, "electrons_moved_up_to_the_semiconductor_1e12_per_cm2": {"r²SCAN+rVV10": [1.81]}, "gap_eV": {"r²SCAN+rVV10": 1.434, "rev-vdW-DF2": 0.938, "rev-vdW-DF2 with spin–orbit coupling": 0.834, "optB86b-vdW": 0.929, "HSE06": 1.858}, "valence_and_conduction_edges_against_the_vacuum_above_eV": {"r²SCAN+rVV10": [-6.74, -5.306], "rev-vdW-DF2": [-6.455, -5.517], "rev-vdW-DF2 with spin–orbit coupling": [-6.351, -5.517], "optB86b-vdW": [-6.409, -5.48], "HSE06": [-6.973, -5.115]}, "their_places": {"r²SCAN+rVV10": ["0.20 of the way from Γ to M, with 99% and 1% on the layers from the bottom", "M, with 2% and 98% on the layers from the bottom"], "rev-vdW-DF2 with spin–orbit coupling": ["Γ, with 97% and 3% on the layers from the bottom", "M, with 3% and 97% on the layers from the bottom"], "HSE06": ["0.20 of the way from Γ to M, with 99% and 1% on the layers from the bottom", "M, with 3% and 97% on the layers from the bottom"]}, "alignment": {"r²SCAN+rVV10": "staggered, with the valence edge on the polar layer and the conduction edge on the semiconductor", "rev-vdW-DF2": "staggered, with the valence edge on the polar layer and the conduction edge on the semiconductor", "rev-vdW-DF2 with spin–orbit coupling": "staggered, with the valence edge on the polar layer and the conduction edge on the semiconductor", "optB86b-vdW": "staggered, with the valence edge on the polar layer and the conduction edge on the semiconductor", "HSE06": "staggered, with the valence edge on the polar layer and the conduction edge on the semiconductor"}, "semiconductor's_valence_and_conduction_edges_over_the_polar_layer's_eV": {"r²SCAN+rVV10": [-0.101, -0.462], "rev-vdW-DF2": [-0.172, -0.551], "rev-vdW-DF2 with spin–orbit coupling": [-0.228, -0.554], "optB86b-vdW": [-0.178, -0.555], "HSE06": [-0.16, -0.407]}, "semiconductor's_edges_against_the_vacuum_below_the_polar_layer_eV": {"r²SCAN+rVV10": [-4.781, -3.247], "rev-vdW-DF2": [-4.742, -3.632], "rev-vdW-DF2 with spin–orbit coupling": [-4.698, -3.636], "optB86b-vdW": [-4.688, -3.581], "HSE06": [-5.089, -3.071]}}}, "changes_as_the_dipole_turns_towards_the_semiconductor": {"energy_meV_per_A2": {"r²SCAN+rVV10": -0.17, "rev-vdW-DF2": -1.08, "optB86b-vdW": -1.23}, "methods_agree_on_the_lower_polarity": "yes", "potential's_step_V": {"r²SCAN+rVV10": 3.459, "rev-vdW-DF2": 2.782, "optB86b-vdW": 2.782}, "mean_electrostatic_potential_at_the_semiconductor's_atoms_over_the_polar_layer's_V": {"r²SCAN+rVV10": 1.483, "rev-vdW-DF2": 1.02, "rev-vdW-DF2 with spin–orbit coupling": 0.989, "optB86b-vdW": 1.011}, "semiconductor's_valence_edge_over_the_polar_layer's_eV": {"r²SCAN+rVV10": -1.46, "rev-vdW-DF2": -0.992, "rev-vdW-DF2 with spin–orbit coupling": -0.961, "optB86b-vdW": -0.984, "methods_agree_on_the_sign": "yes"}, "semiconductor's_conduction_edge_over_the_polar_layer's_eV": {"r²SCAN+rVV10": -1.488, "rev-vdW-DF2": -1.045, "rev-vdW-DF2 with spin–orbit coupling": -1.018, "optB86b-vdW": -1.042, "methods_agree_on_the_sign": "yes"}}, "r²SCAN+rVV10_structure_with_the_dipole_towards_the_semiconductor": {"cell_A": [[3.1841, -1.8383, 0.0], [3.1841, 1.8383, 0.0], [0.0, 0.0, 27.0]], "fractional_positions": {"Se": "0.3333 0.3333 0.2727; 0.6667 0.6667 0.3776; 0.3333 0.3333 0.5052", "Al": "0.0000 0.0000 0.3187; 0.6667 0.6667 0.4630", "S": "0.0000 0.0000 0.6217; 0.3333 0.3333 0.7288", "Zr": "0.6667 0.6667 0.6755"}}, "notes_on_the_results": {"doubts": ["In r²SCAN+rVV10, rev-vdW-DF2, rev-vdW-DF2 with spin–orbit coupling and optB86b-vdW the gap with the dipole towards the semiconductor is under 0.15 eV, or closed (bands that overlap can show as a negative gap, or as a small positive one). So small a gap is rough, since the k-mesh and the smearing can move it by a few hundredths of an eV or more.", "No result for HSE06: VASP's electrons didn't converge."]}, "run_times": ["r²SCAN+rVV10 relaxation in VASP, 7 runs (3 to 8 atoms): 58 to 655 s each on 8 vCPUs (AMD EPYC, Intel Xeon).", "rev-vdW-DF2 relaxation in VASP, 17 runs (3 to 8 atoms): 54 to 363 s each on 8 vCPUs (AMD EPYC, Intel Xeon).", "r²SCAN+rVV10 single point and bands in VASP, 3 runs (8 atoms): 145 to 494 s each on 16 vCPUs (AMD EPYC).", "r²SCAN+rVV10 single point and bands in VASP, 2 runs (8 atoms): 124 to 287 s each on 32 vCPUs (AMD EPYC).", "r²SCAN+rVV10 single points in VASP (3 atoms): 84 s on 8 vCPUs (AMD EPYC).", "rev-vdW-DF2 single point and bands in VASP, 3 runs (8 atoms): 97 to 323 s each on 8 vCPUs (AMD EPYC, Intel Xeon).", "rev-vdW-DF2 single point and bands with spin–orbit coupling in VASP, 3 runs (8 atoms): 303 to 1,273 s each on 16 vCPUs (AMD EPYC).", "rev-vdW-DF2 single point and bands in VASP, 2 runs (8 atoms): 57 to 98 s each on 32 vCPUs (AMD EPYC).", "rev-vdW-DF2 single point and bands with spin–orbit coupling in VASP (8 atoms): 588 s on 32 vCPUs (AMD EPYC).", "rev-vdW-DF2 single points in VASP (3 atoms): 56 s on 8 vCPUs (AMD EPYC).", "optB86b-vdW relaxation in VASP, 5 runs (3 to 8 atoms): 89 to 321 s each on 8 vCPUs (AMD EPYC).", "optB86b-vdW single point and bands in VASP, 3 runs (8 atoms): 94 to 177 s each on 8 vCPUs (AMD EPYC, Intel Xeon).", "optB86b-vdW single point and bands in VASP, 2 runs (8 atoms): 58 to 68 s each on 32 vCPUs (AMD EPYC).", "optB86b-vdW single points in VASP (3 atoms): 106 s on 8 vCPUs (AMD EPYC).", "r²SCAN+rVV10 single points with spin in VASP, 2 runs (8 atoms): 285 to 672 s each on 8 vCPUs (AMD EPYC, Intel Xeon).", "r²SCAN+rVV10 single points of the layers, together and alone, in VASP (8 atoms): 200 s on 8 vCPUs (Intel Xeon).", "HSE06-D3(BJ) single point in VASP (8 atoms): 984 s on 32 vCPUs (AMD EPYC).", "r²SCAN+rVV10 single points of the layers, together and alone, in VASP (8 atoms): 389 s on 32 vCPUs (AMD EPYC).", "hybrid's single point in VASP, with no result: 7,479 s on 32 vCPUs (AMD EPYC)."]}